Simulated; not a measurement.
{"formula": "K2NaAsO4", "space_group": "P2_1/m", "property": "effective masses", "method": {"name": "r²SCAN without spin–orbit coupling or phonons, as the bare bands' conductivity masses, averaged over each edge's carriers at 300 K", "program": "The DFT code and BoltzTraP2 26.3.1", "known_error": "We have no test on bands as narrow as its holes', whose masses depend strongly on the functional, and whose real carriers often hop as small polarons, while in our tests the electrons' masses of 12 semiconductors were 8% off HSE06's."}, "notes": ["A carrier's mass is the harmonic mean over directions.", "The distance to the next band is the least at one k-point, among the states within 0.1 eV of the edge.", "Coordinates of k are in the reciprocal axes of the conventional cell.", "The remaining notes are on the crystal's structure and ground state.", "The gap in r²SCAN is typically 20 to 30% too narrow, by our tests."], "structure": {"cell": {"a": 5.877, "b": 5.889, "c": 7.556, "beta": 92.73}, "sites": [["K", "2e", 0.107, 0.25, 0.1707], ["K", "2e", 0.6852, 0.25, 0.4816], ["Na", "2e", 0.6135, 0.25, 0.9668], ["As", "2e", 0.188, 0.25, 0.7346], ["O", "2e", 0.2021, 0.25, 0.5119], ["O", "2e", 0.9159, 0.25, 0.7991], ["O", "4f", 0.3237, 0.0185, 0.8225]], "relaxed_in": "r²SCAN", "starting_structure": "a guess, made by putting other elements into another crystal's structure, and relaxing or resizing it with learned potentials"}, "values": {"electron_mass_mₑ": 0.48, "electron_masses_by_direction_mₑ": {"at 12° from a": 0.46, "along b": 0.49, "at 12° from the normal to the ab plane": 0.5}, "electron_density_of_states_mass_mₑ": 0.48, "effective_density_of_conduction_states_at_300_K_per_cm3": 8.2e+18, "conduction_bottom_at": "Γ", "distance_to_the_next_conduction_band_eV": 1.89, "hole_mass_mₑ": 5.5, "hole_masses_by_direction_mₑ": {"along b": 2.5, "at 5° from [101]": 9.5, "at 19° from [10−1]": 23}, "hole_density_of_states_mass_mₑ": 10, "effective_density_of_valence_states_at_300_K_per_cm3": 8e+20, "valence_top_at": "zone-boundary point k = (0.5, 0, −0.5)", "distance_to_the_next_valence_band_eV": 0.0}, "ground_state": {"method": "r²SCAN", "program": "dft", "energy_above_hull_meV_per_atom": 0, "magnetic_order": "none"}, "notes_on_the_results": {"notes": ["The valence band comes within 0.02 eV of its top at Γ too."]}, "run_times": {"this_property": ["r²SCAN single point with band energies, 5 runs (16 atoms, 36 k-points): from 9 s (bands at 63 k-points) to 22 s (bands at 320 k-points) on 16 vCPUs (Intel Xeon), summing to 72 s.", "r²SCAN single point with band energies, 2 runs (16 atoms, 36 k-points): 8 s (bands at 5 k-points) and 12 s (bands at 1 k-point) on 4 vCPUs (Intel Xeon).", "BoltzTraP2, band interpolation and Boltzmann transport (16 atoms, 7 bands, 573 irreducible k-points): 22 s on 4 vCPUs (Intel Xeon).", "Together these used 22 vCPU-minutes."]}}